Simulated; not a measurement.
{"material": "Cc Cu₂SiSe₃(010) on R-3m SrCN₂(01-12)", "family": "junctions of semiconductors and insulators", "design": {"substrate": "SrCN2", "film": "Cu2SiSe3", "fit": 1}, "method": "One abrupt interface between two stoichiometric slabs in vacuum, at 0 K, with the film strained to the substrate. Indices are on the axes of each space group's standard setting. Each crystal was relaxed beforehand in r²SCAN+rVV10 in VASP. The learned potential PET-MAD ranked its faces and endings, and with D3 chose the arrangement, and but for magnetic metals and some other magnets set the film's thinning and inner displacements and each slab's far face, which DFT holds as they are. r²SCAN+rVV10 in our DFT code (PAW, 480 eV, dipole correction) relaxed up to 6 Å on each side of the interface, and the same atoms of each slab alone, for up to three pairs of endings. The values are those of the pair with the highest work of separation less the cost of its two cuts, which is the potential's less what the bare slabs gain in DFT. Band edges are those of the unstrained bulk crystals in HSE06, plus any spin–orbit shift from r²SCAN in VASP, lined up by the atoms' potentials in each slab's middle, and followed to the interface along any field there.", "check_against_measurements": {"summary": "The valence offsets were compared with published measurements on 103 pairs, whatever face was measured, and the conduction offsets on 40, many of them derived from measured gaps. They were 0.91 and 0.93 eV off (root mean square). Half of the valence offsets were within 0.38 eV, but 19 missed by over 1 eV, and the worst by 3.9 eV. Sorted afterwards, those with a face that is said to be made neutral by a partly filled plane, or with a warning of a field, did no better than predicting no change, and those with a gap of over 6 eV were about 1.2 eV off. The work and the dipole are unchecked. About a fifth of the library was added after this comparison: most of its magnets, ordered alloys and semimetals, every crystal of over 24 atoms, and those with Pr, Nd or a noble gas.", "properties": {"valence offset": {"bar": "missed, with a mean error in a change of 0.92 eV, against a bar of 0.35 and 1.76 for predicting no change", "least_change_taken_as_resolved": "0.95 eV"}, "conduction offset": {"bar": "missed, with a mean error in a change of 0.70 eV, against a bar of 0.35 and 1.42 for predicting no change", "least_change_taken_as_resolved": "0.95 eV"}}}, "known_limit": "Our DFT code often warns that a k-mesh, which is shifted off Γ, lacks the crystal's symmetry. For 107 bulk crystals with that warning, the HSE06 gaps were within 0.1 eV of VASP's. Its effect on the slabs is untested.", "warnings": ["Nothing tests how far the two crystals would react in time, or whether this interface could be grown. Other faces, endings or oxygen contents can give very different values."], "substrate": {"formula": "SrCN2", "space_group": "R-3m", "lattice_lengths_A": [3.952, 3.952, 15.122], "face": "(01-12)", "cells_in_the_ending": 1, "outer_planes_before_relaxing": "N, SrC at 0.5 Å, N at 1.0 Å", "on_the_relaxed_bare_face": "each element's outermost atom lies at a depth of 0.0 Å for N, 0.4 Å for C and 0.4 Å for Sr", "hse06_gap_eV": 4.41, "r2scan_rvv10_gap_without_spin_orbit_coupling_eV": 3.46, "spin_orbit_coupling_included": true, "bare_ionisation_energy_eV": 5.08, "bare_electron_affinity_eV": 0.67}, "film": {"formula": "Cu2SiSe3", "space_group": "Cc", "lattice_lengths_A": [6.653, 11.686, 6.659], "face": "(010)", "cells_in_the_ending": 1, "outer_planes_before_relaxing": "CuSiSe₂, Cu₂Se₂ at 2.0 Å", "on_the_relaxed_bare_face": "each element's outermost atom lies at a depth of 0.0 Å for Se, 0.9 Å for Si and 0.9 Å for Cu", "note": "The lattice lengths are the unstrained crystal's, and the bare levels the strained film's.", "hse06_gap_eV": 1.41, "r2scan_rvv10_gap_without_spin_orbit_coupling_eV": 0.71, "spin_orbit_coupling_included": true, "bare_ionisation_energy_eV": 5.52, "bare_electron_affinity_eV": 4.11}, "fit": "1 cell of Cu₂SiSe₃(010) on 2 of SrCN₂(01-12), with [001] along [20-2-1], in 43.7 Å² and 96 atoms; the film is strained by +2.5% and +1.6% in the plane and −1.5% along its normal", "values": {"valence_offset_eV": 2.63, "conduction_offset_eV": -0.37, "work_of_separation_J_per_m2": 0.96, "shortest_distance_across_A": 1.86, "interface_dipole_eV": 3.07, "alignment": "straddling (type I), with the lower conduction edge in Cu₂SiSe₃ and the higher valence edge in Cu₂SiSe₃"}, "standard_errors": {}, "definitions": {"valence_offset_eV": "The film's valence edge less the substrate's.", "conduction_offset_eV": "The film's conduction edge less the substrate's.", "work_of_separation_J_per_m2": "The energy to part the interface into two relaxed slabs, with the film still strained.", "shortest_distance_across_A": "The shortest distance between an atom of the substrate and one of the film.", "interface_dipole_eV": "How far joining raises the film's levels against the substrate's, from where a common vacuum level puts them."}, "search": ["the learned potential PET-MAD, with D3's dispersion, relaxed 32 placings, and has a work of separation of 1.07 J/m² for this one", "SrCN₂ ends, before relaxing and in one cell of its face, in N, SrC at 0.5 Å, N at 1.0 Å", "Cu₂SiSe₃ ends, before relaxing and in one cell of its face, in CuSiSe₂, Cu₂Se₂ at 2.0 Å"], "other_endings": [], "bonding": "shortest distance across 1.86 Å (Si–N, the film's atom first); contacts within 1.17 times their covalent radii and 0.7 Å of both atoms' shortest: Si–N 2.3 per nm² at 1.86 Å, Cu–N 2.3 per nm² at 2.15 Å, Se–Sr 4.6 per nm² at 3.05–3.07 Å", "structure": {"cell_A": [[3.952, 5.533, 0.0], [-3.952, 5.533, 0.0], [0.0, 0.0, 53.76]], "symbols": "N Sr C N N Sr C N N Sr C N N Sr C N N Sr C N N Sr C N N Sr C N N Sr C N N Sr C N N Sr C N N Sr C N N Sr C N Se Se Si Cu Se Cu Cu Se Cu Si Se Se Se Se Si Cu Se Cu Cu Se Cu Si Se Se Se Se Si Cu Se Cu Cu Se Cu Si Se Se Se Se Si Cu Se Cu Cu Se Cu Si Se Se", "substrate_atoms": 48, "positions_from_the_learned_potential_A": [[0.0, 7.83, 7.05], [1.98, 3.84, 7.45], [0.0, 1.14, 7.4], [0.0, 11.02, 7.79], [1.98, 3.76, 10.01], [0.0, 5.4, 10.45], [-1.98, 8.16, 10.49], [-1.98, 7.03, 10.97], [-0.0, 10.72, 13.08], [-1.98, 6.83, 13.59], [-0.0, 4.07, 13.59], [0.0, 2.94, 14.1], [-1.98, 6.6, 16.2], [-0.0, 2.71, 16.71], [1.98, 5.48, 16.71], [1.98, 4.35, 17.21], [-0.01, 8.06, 19.37], [1.97, 4.23, 19.76], [-0.0, 1.43, 19.92], [-0.0, 0.32, 20.47], [1.96, 3.73, 22.32], [3.93, 5.54, 23.03], [1.96, 2.74, 22.99], [-2.0, 7.27, 23.76], [0.0, 2.3, 7.05], [-1.97, 3.84, 7.45], [0.0, 6.67, 7.4], [0.0, 5.49, 7.79], [-1.98, 3.76, 10.01], [0.0, 10.93, 10.45], [1.98, 8.16, 10.49], [1.98, 7.03, 10.97], [-0.0, 5.19, 13.08], [1.98, 6.83, 13.59], [-0.0, 9.6, 13.59], [0.0, 8.48, 14.1], [1.98, 6.6, 16.2], [-0.0, 8.24, 16.71], [-1.98, 5.48, 16.71], [-1.98, 4.35, 17.21], [0.0, 2.53, 19.37], [-1.98, 4.21, 19.81], [-0.01, 6.97, 19.93], [-0.01, 5.86, 20.48], [-1.98, 3.92, 22.42], [0.01, 5.55, 23.05], [-1.98, 2.8, 22.9], [1.98, 7.19, 23.4], [-2.11, 6.45, 46.71], [2.06, 6.49, 46.58], [3.94, 5.52, 45.9], [-0.06, 5.63, 45.8], [-0.04, 9.19, 44.67], [-1.99, 7.71, 44.66], [1.97, 7.82, 44.55], [0.01, 3.68, 44.45], [0.09, 10.56, 42.71], [-0.12, 5.02, 42.65], [-1.91, 6.43, 42.62], [1.9, 6.37, 42.58], [-0.06, 3.6, 40.75], [0.06, 9.22, 40.69], [1.84, 7.81, 40.69], [-1.9, 7.82, 40.68], [1.98, 6.47, 38.87], [0.01, 5.1, 38.84], [0.01, 10.63, 38.74], [-1.97, 6.47, 38.71], [2.06, 7.82, 36.9], [-2.11, 7.81, 36.88], [0.07, 3.68, 36.89], [-0.06, 9.14, 36.83], [-2.04, 6.37, 34.99], [2.04, 6.45, 34.94], [-0.14, 10.58, 34.94], [0.08, 5.05, 34.92], [0.0, 9.24, 33.12], [-1.97, 7.86, 33.08], [1.99, 7.86, 32.99], [0.0, 3.7, 32.95], [0.08, 10.58, 31.15], [-0.13, 5.04, 31.13], [-1.91, 6.45, 31.13], [1.91, 6.37, 31.07], [-0.06, 3.59, 29.26], [0.03, 9.18, 29.24], [1.84, 7.83, 29.18], [-1.87, 7.72, 29.09], [1.99, 6.46, 27.39], [0.02, 5.13, 27.38], [-0.01, 10.63, 27.34], [-1.99, 6.41, 27.11], [1.96, 7.72, 25.38], [-1.99, 7.97, 25.46], [0.05, 3.65, 25.5], [-0.07, 9.18, 25.46]], "relaxed_positions_A": [[0.0, 7.83, 7.05], [1.98, 3.84, 7.45], [0.0, 1.14, 7.4], [0.0, 11.02, 7.79], [1.98, 3.76, 10.01], [0.0, 5.4, 10.45], [-1.98, 8.16, 10.49], [-1.98, 7.03, 10.97], [0.0, 10.72, 13.08], [-1.98, 6.83, 13.59], [0.0, 4.07, 13.59], [0.0, 2.94, 14.1], [-1.98, 6.6, 16.2], [0.0, 2.71, 16.71], [1.98, 5.48, 16.71], [1.98, 4.35, 17.21], [-0.01, 8.04, 19.33], [1.97, 4.21, 19.78], [0.0, 1.41, 19.88], [0.0, 0.3, 20.42], [1.95, 3.71, 22.29], [3.93, 5.54, 23.05], [1.95, 2.71, 22.95], [-2.0, 7.24, 23.72], [0.0, 2.3, 7.05], [-1.97, 3.84, 7.45], [0.0, 6.67, 7.4], [0.0, 5.49, 7.79], [-1.98, 3.76, 10.01], [0.0, 10.93, 10.45], [1.98, 8.16, 10.49], [1.98, 7.03, 10.97], [0.0, 5.19, 13.08], [1.98, 6.83, 13.59], [0.0, 9.6, 13.59], [0.0, 8.48, 14.1], [1.98, 6.6, 16.2], [0.0, 8.24, 16.71], [-1.98, 5.48, 16.71], [-1.98, 4.35, 17.21], [0.0, 2.51, 19.33], [-1.98, 4.18, 19.84], [-0.01, 6.94, 19.88], [-0.01, 5.84, 20.43], [-1.97, 3.94, 22.38], [0.01, 5.55, 23.07], [-1.97, 2.79, 22.82], [1.98, 7.18, 23.29], [-2.09, 6.39, 46.67], [2.07, 6.43, 46.54], [3.95, 5.46, 45.86], [-0.05, 5.57, 45.76], [-0.03, 9.13, 44.63], [-1.98, 7.65, 44.62], [1.98, 7.76, 44.51], [0.03, 3.62, 44.41], [0.1, 10.5, 42.67], [-0.11, 4.96, 42.61], [-1.89, 6.37, 42.58], [1.92, 6.31, 42.54], [-0.05, 3.54, 40.71], [0.08, 9.16, 40.65], [1.85, 7.75, 40.66], [-1.88, 7.76, 40.64], [1.99, 6.41, 38.83], [0.02, 5.04, 38.8], [0.03, 10.57, 38.7], [-1.96, 6.41, 38.67], [2.07, 7.76, 36.86], [-2.09, 7.75, 36.84], [0.08, 3.62, 36.85], [-0.05, 9.08, 36.79], [-2.03, 6.31, 34.95], [2.05, 6.39, 34.9], [-0.12, 10.52, 34.9], [0.09, 4.99, 34.88], [0.02, 9.18, 33.08], [-1.95, 7.8, 33.04], [2.0, 7.8, 32.95], [0.02, 3.64, 32.91], [0.1, 10.52, 31.11], [-0.12, 4.98, 31.09], [-1.89, 6.39, 31.09], [1.93, 6.31, 31.03], [-0.05, 3.53, 29.21], [0.05, 9.14, 29.19], [1.84, 7.76, 29.15], [-1.89, 7.71, 29.08], [2.0, 6.39, 27.33], [0.02, 5.07, 27.35], [0.01, 10.58, 27.29], [-1.98, 6.38, 27.07], [1.97, 7.7, 25.37], [-1.98, 7.93, 25.44], [0.05, 3.62, 25.45], [-0.06, 9.13, 25.4]], "largest_force_eV_per_A": 0.052}, "run_times": ["structure search with the learned potential PET-MAD and D3 (96 atoms): 329 s on 16 vCPUs (AMD EPYC).", "r²SCAN+rVV10 potentials and edges of a bulk crystal in our DFT code, 2 runs (4 to 12 atoms): 8 to 14 s each on 16 vCPUs (AMD EPYC).", "HSE06 band edges of a bulk crystal in our DFT code, 2 runs (4 to 12 atoms): 6 to 31 s each on 16 vCPUs (AMD EPYC).", "r²SCAN+rVV10 relaxation of a slab in our DFT code, 3 runs (48 to 96 atoms): 136 to 927 s each on 16 vCPUs (Intel Xeon).", "r²SCAN+rVV10 single point of a slab in our DFT code, 3 runs (48 to 96 atoms): 44 to 164 s each on 16 vCPUs (AMD EPYC, Intel Xeon)."]}